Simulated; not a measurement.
{"material": "P6₃/mmc Cr₂AlC(0001) on P3₁21 GeO₂(10-11)", "family": "metals on semiconductors and insulators", "design": {"substrate": "GeO2 P3_121", "film": "Cr2AlC", "fit": 1}, "method": "One abrupt interface between two stoichiometric slabs in vacuum, at 0 K, with the film strained to the substrate. Indices are on the axes of each space group's standard setting. Each crystal was relaxed beforehand in r²SCAN+rVV10 in VASP. The learned potential PET-MAD ranked its faces and endings, and with D3 chose the arrangement, and but for magnetic metals and some other magnets set the film's thinning and inner displacements and each slab's far face, which DFT holds as they are. r²SCAN+rVV10 in our DFT code (PAW, 480 eV, dipole correction) relaxed up to 6 Å on each side of the interface, and the same atoms of each slab alone, for up to three pairs of endings. The values are those of the pair with the highest work of separation less the cost of its two cuts, which is the potential's less what the bare slabs gain in DFT. Band edges are those of the unstrained bulk crystals in HSE06, plus any spin–orbit shift from r²SCAN in VASP, lined up by the atoms' potentials in each slab's middle, and followed to the interface along any field there.", "check_against_measurements": {"summary": "The barriers were compared with published measurements on 249 pairs, whatever face was measured and with a pair's two barriers related by its measured gap, and were 0.45 eV off for electrons and 0.53 for holes (root mean square), with the largest misses on wide gaps. Their differences between two substrates under one metal beat predicting none, though for electrons only narrowly without the gaps of over 5 eV, but those between two metals on one substrate didn't: they were 0.44 eV off against 0.38, though 70% of those measured at 0.2 eV or more had the right sign. The works were compared with those of 62 pairs, mostly from liquid drops on ceramics or glass and then raised by 28% (the median by which the solid metals' calculated surface energies exceed their liquids' measured surface tensions), and were 0.76 J/m² too high on average, most of all on nitrides, SiC and diamond, and their differences were worse than predicting none (1.04 against 0.54 J/m²). The dipole is unchecked. Where two metals' barriers were calculated to differ by 0.65 eV or more, the measured difference was typically a third of that, so a ranking of metals is the calculation's, and may not hold in real contacts. The 25 electron barriers that were calculated at 0.6 eV or less, with 1.5 eV or more for holes, were 0.5 eV too low on average. About a fifth of the library was added after this comparison: most of its magnets, ordered alloys and semimetals, every crystal of over 24 atoms, and those with Pr, Nd or a noble gas. Eleven electron barriers with those metals, seven of them Cr's, were then 0.77 eV off, or 0.43 without Cr on BN, which was 2.2 eV too low. Three more were stopped unfinished.", "properties": {"electron barrier": {"bar": "missed, with an error in a change of substrate of 0.63 eV, against a bar of 0.40 and 1.31 for predicting no change", "least_change_taken_as_resolved": "0.65 eV"}, "hole barrier": {"bar": "missed, with an error in a change of substrate of 0.80 eV, against a bar of 0.40 and 1.71 for predicting no change", "least_change_taken_as_resolved": "0.8 eV"}}, "failed": {"a barrier's change between two metals on one substrate": "an error of 0.44 eV, against a bar of 0.40 and 0.38 for predicting no change", "work of separation": "an error in a change of 1.04 J/m², against a bar of 0.45 and 0.54 for predicting no change"}}, "known_limit": "Against measurements of liquid metals on crystals with a gap, this method's works of separation did worse than predicting no change. They are those of ideal, clean faces, and can be many times the measured ones, above all on diamond, SiC and nitrides.", "warnings": ["Cr₂AlC is taken to have no magnetic order, and so has no spin here, whether or not r²SCAN would give it a moment.", "Nothing tests how far the two crystals would react in time, or whether this interface could be grown. Other faces, endings or oxygen contents can give very different values."], "caution": "Some of these results are doubtful; see the notes after them.", "substrate": {"formula": "GeO2", "space_group": "P3_121", "lattice_lengths_A": [4.927, 4.927, 5.651], "face": "(10-11)", "cells_in_the_ending": 1, "outer_planes_before_relaxing": "O, GeO at 0.9 Å, GeO₂ at 1.3 Å, GeO at 1.8 Å", "on_the_relaxed_bare_face": "each element's outermost atom lies at a depth of 0.0 Å for O and 1.1 Å for Ge", "hse06_gap_eV": 5.43, "r2scan_rvv10_gap_without_spin_orbit_coupling_eV": 4.14, "spin_orbit_coupling_included": true, "bare_ionisation_energy_eV": 9.53, "bare_electron_affinity_eV": 4.1}, "film": {"formula": "Cr2AlC", "space_group": "P6_3/mmc", "lattice_lengths_A": [2.824, 2.824, 12.603], "face": "(0001)", "cells_in_the_ending": 1, "outer_planes_before_relaxing": "Cr, C at 1.1 Å, Cr at 2.1 Å", "on_the_relaxed_bare_face": "each element's outermost atom lies at a depth of 0.0 Å for Cr, 1.0 Å for C and 4.2 Å for Al", "note": "The lattice lengths are the unstrained crystal's, and the bare levels the strained film's.", "bare_work_function_eV": 4.71}, "fit": "5 cells of Cr₂AlC(0001) on 1 of GeO₂(10-11), with [1-100] along [1-210], in 34.9 Å² and 94 atoms; the film is strained by +0.7% and +0.3% in the plane and −0.5% along its normal", "values": {"electron_barrier_eV": 0.3, "hole_barrier_eV": 5.13, "work_of_separation_J_per_m2": 2.83, "shortest_distance_across_A": 1.89, "interface_dipole_eV": 0.31}, "standard_errors": {"electron_barrier_eV": 0.2, "hole_barrier_eV": 0.2, "interface_dipole_eV": 0.2}, "definitions": {"electron_barrier_eV": "The substrate's conduction edge less the Fermi level.", "hole_barrier_eV": "The Fermi level less the substrate's valence edge.", "work_of_separation_J_per_m2": "The energy to part the interface into two relaxed slabs, with the film still strained.", "shortest_distance_across_A": "The shortest distance between an atom of the substrate and one of the film.", "interface_dipole_eV": "How far joining raises the film's levels against the substrate's, from where a common vacuum level puts them.", "standard_errors": "Rough allowances for tied endings, a field in a slab, charge in r²SCAN's bands or a semimetal's gap on the k-mesh. They aren't statistical, and leave out the method's own error."}, "search": ["the learned potential PET-MAD, with D3's dispersion, relaxed 32 placings of 2 pairs of endings, and has a work of separation of 2.62 J/m² for this one", "GeO₂ ends, before relaxing and in one cell of its face, in O, GeO at 0.9 Å, GeO₂ at 1.3 Å, GeO at 1.8 Å", "Cr₂AlC ends, before relaxing and in one cell of its face, in Cr, C at 1.1 Å, Cr at 2.1 Å"], "other_endings": ["in the same DFT with Cr₂AlC ending in Al, Cr at 2.1 Å, which ranks 0.33 J/m² behind: electron barrier 1.85 eV, hole barrier 3.58 eV, dipole −1.44 eV and work of separation 2.42 J/m², with a bare work function of 4.50 eV for Cr₂AlC and Al–O nearest across (its joined cell's furthest atom, of O, moved 1.02 Å; less sure, for a field in a slab, states deep in a bare slab's gap, a rearranged bare slab and the start of a reaction or of mixing)"], "bonding": "shortest distance across 1.89 Å (Cr–O, the film's atom first); contacts within 1.17 times their covalent radii and 0.7 Å of both atoms' shortest: Cr–O 14.3 per nm² at 1.89–2.35 Å, Cr–Ge 8.6 per nm² at 2.38–2.75 Å", "structure": {"cell_A": [[4.927, 0.0, 0.0], [-2.464, 7.081, 0.0], [0.0, 0.0, 44.8]], "symbols": "O O Ge O Ge O Ge O O O O Ge O Ge O Ge O O O O Ge O Ge O Ge O O O O Ge O Ge O Ge O O O O Ge O Ge O Ge O O O O Ge O Ge O Ge O O Al Cr C Cr Al Cr C Cr Al Cr C Cr Al Cr C Cr Al Cr C Cr Al Cr C Cr Al Cr C Cr Al Cr C Cr Al Cr C Cr Al Cr C Cr", "substrate_atoms": 54, "positions_from_the_learned_potential_A": [[1.52, 1.93, 6.66], [-0.45, 4.03, 7.36], [1.49, 7.06, 8.75], [2.32, 5.78, 7.95], [0.6, 2.66, 7.81], [-0.18, 6.81, 8.5], [-1.0, 5.26, 8.4], [-0.54, 1.62, 8.81], [1.4, 3.35, 9.29], [-1.03, 4.8, 10.11], [1.8, 6.72, 10.71], [1.16, 2.75, 10.88], [2.0, 1.22, 11.18], [2.81, 5.28, 11.35], [-0.42, 2.46, 11.57], [3.62, 1.0, 11.77], [1.73, 4.05, 11.92], [-1.17, 5.78, 12.7], [3.76, 0.46, 13.42], [1.73, 2.19, 14.2], [-1.36, 5.3, 14.38], [-0.56, 3.77, 14.67], [2.73, 0.87, 14.76], [1.91, 5.05, 14.86], [1.1, 3.52, 15.15], [-0.74, 6.62, 15.32], [3.76, 1.27, 16.11], [1.3, 3.04, 16.82], [-0.74, 4.77, 17.61], [3.56, 0.79, 17.78], [1.91, 6.34, 18.07], [0.26, 3.44, 18.17], [1.91, 0.54, 18.26], [-1.36, 6.09, 18.55], [4.19, 2.12, 18.73], [1.3, 3.85, 19.51], [-1.17, 5.61, 20.23], [4.18, 0.23, 20.98], [1.07, 3.35, 21.16], [1.87, 1.81, 21.46], [2.69, 5.98, 21.54], [-0.58, 3.1, 21.66], [3.54, 1.57, 21.87], [1.69, 4.67, 22.12], [-1.3, 6.38, 22.99], [3.62, 1.07, 23.57], [1.41, 2.86, 24.22], [-1.53, 5.88, 24.63], [-0.7, 4.43, 25.12], [2.47, 1.58, 24.75], [1.79, 5.65, 25.3], [1.0, 3.97, 25.6], [1.63, 0.19, 25.52], [3.26, 2.19, 26.18], [3.4, 0.02, 38.14], [4.23, 1.43, 35.97], [0.13, 0.02, 34.92], [3.41, 0.02, 33.85], [4.23, 1.43, 31.75], [0.95, 7.06, 29.67], [0.11, 0.02, 28.58], [4.14, 1.49, 27.69], [3.4, 2.85, 38.14], [-0.7, 4.27, 35.97], [0.13, 2.85, 34.92], [3.41, 2.85, 33.85], [-0.69, 4.27, 31.76], [3.42, 2.87, 29.7], [0.14, 2.87, 28.63], [-0.69, 4.25, 27.56], [0.94, 1.44, 38.14], [1.77, 2.85, 35.97], [2.59, 1.43, 34.92], [0.95, 1.43, 33.85], [1.77, 2.85, 31.75], [0.93, 1.43, 29.7], [2.55, 1.4, 28.71], [1.83, 2.86, 27.6], [-1.52, 5.69, 38.14], [1.77, 0.02, 35.97], [0.13, 5.68, 34.92], [-1.52, 5.68, 33.85], [1.77, 0.02, 31.75], [-1.51, 5.69, 29.65], [0.12, 5.68, 28.54], [1.73, 0.04, 27.58], [0.94, 4.27, 38.14], [1.77, 5.68, 35.97], [2.59, 4.27, 34.92], [0.95, 4.27, 33.85], [1.77, 5.69, 31.76], [0.94, 4.29, 29.67], [2.59, 4.28, 28.62], [1.8, 5.66, 27.54]], "relaxed_positions_A": [[1.52, 1.93, 6.66], [-0.45, 4.03, 7.36], [1.49, 7.06, 8.75], [2.32, 5.78, 7.95], [0.6, 2.66, 7.81], [-0.18, 6.81, 8.5], [-1.0, 5.26, 8.4], [-0.54, 1.62, 8.81], [1.4, 3.35, 9.29], [-1.03, 4.8, 10.11], [1.8, 6.72, 10.71], [1.16, 2.75, 10.88], [2.0, 1.22, 11.18], [2.81, 5.28, 11.35], [-0.42, 2.46, 11.57], [3.62, 1.0, 11.77], [1.73, 4.05, 11.92], [-1.17, 5.78, 12.7], [3.76, 0.46, 13.42], [1.73, 2.19, 14.2], [-1.36, 5.3, 14.38], [-0.56, 3.77, 14.67], [2.73, 0.87, 14.76], [1.91, 5.05, 14.86], [1.1, 3.52, 15.15], [-0.74, 6.62, 15.32], [3.76, 1.27, 16.11], [1.3, 3.04, 16.82], [-0.74, 4.77, 17.61], [3.56, 0.79, 17.78], [1.91, 6.34, 18.07], [0.26, 3.44, 18.17], [1.91, 0.54, 18.26], [-1.36, 6.09, 18.55], [4.19, 2.12, 18.73], [1.3, 3.85, 19.51], [-1.17, 5.61, 20.23], [4.21, 0.23, 20.95], [1.07, 3.33, 21.18], [1.87, 1.79, 21.37], [2.7, 5.97, 21.56], [-0.6, 3.08, 21.63], [3.53, 1.55, 21.85], [1.67, 4.68, 22.1], [-1.28, 6.32, 22.99], [3.6, 1.02, 23.52], [1.43, 2.86, 24.13], [-1.52, 5.86, 24.66], [-0.68, 4.43, 25.22], [2.46, 1.57, 24.72], [1.78, 5.65, 25.27], [1.03, 3.94, 25.58], [1.62, 0.18, 25.49], [3.29, 2.16, 26.11], [3.43, 0.08, 38.12], [4.25, 1.49, 35.95], [0.15, 0.08, 34.9], [3.43, 0.08, 33.83], [4.25, 1.48, 31.76], [0.97, 7.12, 29.66], [0.13, 0.08, 28.56], [4.19, 1.54, 27.65], [3.43, 2.91, 38.12], [-0.67, 4.32, 35.95], [0.15, 2.91, 34.9], [3.43, 2.91, 33.83], [-0.67, 4.34, 31.75], [3.45, 2.92, 29.7], [0.16, 2.92, 28.6], [-0.67, 4.32, 27.57], [0.96, 1.5, 38.12], [1.79, 2.91, 35.95], [2.61, 1.49, 34.9], [0.97, 1.49, 33.83], [1.78, 2.91, 31.75], [0.96, 1.5, 29.67], [2.59, 1.45, 28.67], [1.87, 2.92, 27.56], [-1.5, 5.75, 38.12], [1.79, 0.08, 35.95], [0.15, 5.74, 34.9], [-1.49, 5.74, 33.83], [1.79, 0.07, 31.75], [-1.5, 5.75, 29.65], [0.15, 5.73, 28.54], [1.76, 0.09, 27.58], [0.96, 4.33, 38.12], [1.79, 5.74, 35.95], [2.61, 4.33, 34.9], [0.97, 4.32, 33.83], [1.8, 5.74, 31.75], [0.97, 4.34, 29.67], [2.6, 4.34, 28.6], [1.8, 5.72, 27.53]], "largest_force_eV_per_A": 0.025}, "notes_on_the_results": {"warnings": ["Alone, the slab of GeO₂ has states deep in its gap, as a face that isn't fully reconstructed does. Its bare levels, the dipole and the work may therefore be far from a real surface's, and so may the line-up where the crystals hardly bond.", "The Fermi level has reached r²SCAN's own conduction band, whose carriers hold it back, so the barriers are less sure. The edges are read just behind the relaxed atoms.", "Alone, the slab of GeO₂ has rearranged, moving an atom of O by 2.0 Å. Its bare levels are that slab's, and the work is measured against it."]}, "run_times": ["structure search with the learned potential PET-MAD and D3 (94 atoms): 287 s on 16 vCPUs (AMD EPYC).", "r²SCAN+rVV10 potentials and edges of a bulk crystal in our DFT code (9 atoms): 4 s on 16 vCPUs (AMD EPYC).", "HSE06 band edges of a bulk crystal in our DFT code (9 atoms): 9 s on 16 vCPUs (AMD EPYC).", "r²SCAN+rVV10 relaxation of a slab in our DFT code, 5 runs (40 to 94 atoms): 16 to 518 s each on 16 vCPUs (AMD EPYC).", "r²SCAN+rVV10 single point of a slab in our DFT code, 5 runs (40 to 94 atoms): 24 to 250 s each on 16 vCPUs (AMD EPYC)."]}